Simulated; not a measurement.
{"series": "Adsorption of EtOH on GaN(10-10)", "what_changes": "how the surface is ended", "about": "These values are gathered from the members' own records, and the series may have further members that aren't given here. A pair of members is compared in the methods that have both. The methods disagree on it if two put it in opposite orders, each by more than any stated margin, and it's otherwise too close to tell if one is within that margin. Signs are counted likewise. A percentage is null where the mean size is within the margin. Agreement between methods doesn't show that they're right.", "quantities": [{"quantity": "adsorption energy, in eV", "methods_and_checks": ["Plane-wave PAW DFT, with one adsorbate in a periodic slab's cell. A learned potential proposed the poses, r²SCAN+rVV10 relaxed the best, and the other functionals took its lowest structure, which they relaxed again on metals and left as it was elsewhere, so another form may be lower in them. Each value is for the lowest structure found in which the adsorbate stays whole, counted from the clean slab and the free adsorbate, and is negative for binding. A member that reacted in every start, or in effect in its lowest structure, is missing. Reactions weren't searched for and no barrier was calculated, so a member with no remark on a lower product may be only metastable too. Members can also differ in their cell, as each one's coverage shows, and unlike surfaces in their slab's thickness and in how fully they're ended."], "members": [{"member": "bare GaN(10-10)", "note": "1.0 per nm²; H partly bonded to the surface's Ga at 1.97 Å, hydrogen-bonded; the search also met a lower product of a reaction, at -2.56 eV in r²SCAN+rVV10; its class is unchecked against measurements; its own record has a doubt. ", "r²SCAN+rVV10": -0.78, "rev-vdW-DF2": -0.67, "RPBE-D3": -0.68, "HSE06-D3": -0.78, "ωB97M-V": -0.67}, {"member": "GaN(10-10), with one F on each top Ga and one H on each top N", "note": "1.0 per nm²; hydrogen-bonded; its class is unchecked against measurements", "r²SCAN+rVV10": -0.92, "rev-vdW-DF2": -0.8, "RPBE-D3": -0.79, "HSE06-D3": -0.87, "ωB97M-V": -0.91}, {"member": "GaN(10-10), with one NH₂ on each top Ga and one H on each top N", "note": "1.0 per nm²; hydrogen-bonded; its class is unchecked against measurements", "r²SCAN+rVV10": -0.72, "rev-vdW-DF2": -0.63, "RPBE-D3": -0.63, "HSE06-D3": -0.69, "ωB97M-V": -0.64}, {"member": "GaN(10-10), with one OH on each top Ga and one H on each top N", "note": "1.0 per nm²; hydrogen-bonded; its class is unchecked against measurements", "r²SCAN+rVV10": -0.81, "rev-vdW-DF2": -0.73, "RPBE-D3": -0.66, "HSE06-D3": -0.79, "ωB97M-V": -0.76}], "agreement": {"margin": 0.05, "all methods": {"on_each_member's_sign": {"agree": 4, "disagree": 0}, "on_each_pair's_order": {"agree": 3, "disagree": 0, "too_close_to_tell": 3}}, "rev-vdW-DF2 against r²SCAN+rVV10": {"on_each_member's_sign": {"agree": 4, "disagree": 0}, "on_each_pair's_order": {"agree": 4, "disagree": 0, "too_close_to_tell": 2}, "mean_difference": 0.1, "mean_absolute_difference_as_percent_of_the_mean_size": 12.4, "mean_absolute_difference_in_changes_between_members_as_percent_of_their_mean_size": 22.2}, "RPBE-D3 against r²SCAN+rVV10": {"on_each_member's_sign": {"agree": 4, "disagree": 0}, "on_each_pair's_order": {"agree": 3, "disagree": 0, "too_close_to_tell": 3}, "mean_difference": 0.117, "mean_absolute_difference_as_percent_of_the_mean_size": 14.6, "mean_absolute_difference_in_changes_between_members_as_percent_of_their_mean_size": 33.3}, "HSE06-D3 against r²SCAN+rVV10": {"on_each_member's_sign": {"agree": 4, "disagree": 0}, "on_each_pair's_order": {"agree": 5, "disagree": 0, "too_close_to_tell": 1}, "mean_difference": 0.025, "mean_absolute_difference_as_percent_of_the_mean_size": 3.1, "mean_absolute_difference_in_changes_between_members_as_percent_of_their_mean_size": 25.4}, "ωB97M-V against r²SCAN+rVV10": {"on_each_member's_sign": {"agree": 4, "disagree": 0}, "on_each_pair's_order": {"agree": 4, "disagree": 0, "too_close_to_tell": 2}, "mean_difference": 0.0625, "mean_absolute_difference_as_percent_of_the_mean_size": 7.7, "mean_absolute_difference_in_changes_between_members_as_percent_of_their_mean_size": 52.4}}}]}